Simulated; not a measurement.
{"material": "R-3m SnSb₂Te₄(0001) on Pbam Bi₂Al₄O₉(010)", "family": "junctions of semiconductors and insulators", "design": {"substrate": "Bi2Al4O9", "film": "SnSb2Te4", "fit": 1}, "method": "One abrupt interface between two stoichiometric slabs in vacuum, at 0 K, with the film strained to the substrate. Indices are on the axes of each space group's standard setting. Each crystal was relaxed beforehand in r²SCAN+rVV10 in VASP. The learned potential PET-MAD ranked its faces and endings, and with D3 chose the arrangement, and but for magnetic metals and some other magnets set the film's thinning and inner displacements and each slab's far face, which DFT holds as they are. r²SCAN+rVV10 in our DFT code (PAW, 480 eV, dipole correction) relaxed up to 6 Å on each side of the interface, and the same atoms of each slab alone, for up to three pairs of endings. The values are those of the pair with the highest work of separation less the cost of its two cuts, which is the potential's less what the bare slabs gain in DFT. Band edges are those of the unstrained bulk crystals in HSE06, plus any spin–orbit shift from r²SCAN in VASP, lined up by the atoms' potentials in each slab's middle, and followed to the interface along any field there.", "check_against_measurements": {"summary": "The valence offsets were compared with published measurements on 103 pairs, whatever face was measured, and the conduction offsets on 40, many of them derived from measured gaps. They were 0.91 and 0.93 eV off (root mean square). Half of the valence offsets were within 0.38 eV, but 19 missed by over 1 eV, and the worst by 3.9 eV. Sorted afterwards, those with a face that is said to be made neutral by a partly filled plane, or with a warning of a field, did no better than predicting no change, and those with a gap of over 6 eV were about 1.2 eV off. The work and the dipole are unchecked. About a fifth of the library was added after this comparison: most of its magnets, ordered alloys and semimetals, every crystal of over 24 atoms, and those with Pr, Nd or a noble gas.", "properties": {"valence offset": {"bar": "missed, with a mean error in a change of 0.92 eV, against a bar of 0.35 and 1.76 for predicting no change", "least_change_taken_as_resolved": "0.95 eV"}, "conduction offset": {"bar": "missed, with a mean error in a change of 0.70 eV, against a bar of 0.35 and 1.42 for predicting no change", "least_change_taken_as_resolved": "0.95 eV"}}}, "known_limit": "Our DFT code often warns that a k-mesh, which is shifted off Γ, lacks the crystal's symmetry. For 107 bulk crystals with that warning, the HSE06 gaps were within 0.1 eV of VASP's. Its effect on the slabs is untested.", "warnings": ["Spin–orbit coupling may close or invert SnSb₂Te₄'s gap, which these edges don't allow for, so they may be out by a few tenths of an eV.", "Only those faces of Bi₂Al₄O₉ that have small cells were tried, so it may have one of lower energy.", "Nothing tests how far the two crystals would react in time, or whether this interface could be grown. Other faces, endings or oxygen contents can give very different values."], "substrate": {"formula": "Bi2Al4O9", "space_group": "Pbam", "lattice_lengths_A": [7.695, 8.102, 5.677], "face": "(010)", "cells_in_the_ending": 1, "outer_planes_before_relaxing": "Bi, O₂ at 0.3 Å, Al at 1.4 Å, O₂ at 2.1 Å", "on_the_relaxed_bare_face": "each element's outermost atom lies at a depth of 0.0 Å for Bi, 0.3 Å for O and 1.5 Å for Al", "hse06_gap_eV": 3.86, "r2scan_rvv10_gap_without_spin_orbit_coupling_eV": 3.17, "spin_orbit_coupling_included": true, "bare_ionisation_energy_eV": 6.43, "bare_electron_affinity_eV": 2.57}, "film": {"formula": "SnSb2Te4", "space_group": "R-3m", "lattice_lengths_A": [4.333, 4.333, 42.31], "face": "(0001)", "cells_in_the_ending": 1, "outer_planes_before_relaxing": "Te, Sb at 1.7 Å", "on_the_relaxed_bare_face": "each element's outermost atom lies at a depth of 0.0 Å for Te, 1.7 Å for Sb and 5.5 Å for Sn", "note": "The lattice lengths are the unstrained crystal's, and the bare levels the strained film's.", "hse06_gap_eV": 0.22, "r2scan_rvv10_gap_without_spin_orbit_coupling_eV": 0.43, "spin_orbit_coupling_included": true, "bare_ionisation_energy_eV": 4.77, "bare_electron_affinity_eV": 4.55}, "fit": "8 cells of SnSb₂Te₄(0001) on 3 of Bi₂Al₄O₉(010), with [10-10] along [100], in 131.1 Å² and 337 atoms; the film is strained by +2.5% and −1.7% in the plane and −0.3% along its normal", "values": {"valence_offset_eV": 1.76, "conduction_offset_eV": -1.88, "work_of_separation_J_per_m2": 0.17, "shortest_distance_across_A": 3.43, "interface_dipole_eV": 0.1, "alignment": "straddling (type I), with the lower conduction edge in SnSb₂Te₄ and the higher valence edge in SnSb₂Te₄"}, "standard_errors": {}, "definitions": {"valence_offset_eV": "The film's valence edge less the substrate's.", "conduction_offset_eV": "The film's conduction edge less the substrate's.", "work_of_separation_J_per_m2": "The energy to part the interface into two relaxed slabs, with the film still strained.", "shortest_distance_across_A": "The shortest distance between an atom of the substrate and one of the film.", "interface_dipole_eV": "How far joining raises the film's levels against the substrate's, from where a common vacuum level puts them."}, "search": ["the learned potential PET-MAD, with D3's dispersion, relaxed 32 placings, and has a work of separation of 0.16 J/m² for this one", "Bi₂Al₄O₉ ends, before relaxing and in one cell of its face, in Bi, O₂ at 0.3 Å, Al at 1.4 Å, O₂ at 2.1 Å", "SnSb₂Te₄ ends, before relaxing and in one cell of its face, in Te, Sb at 1.7 Å"], "other_endings": [], "bonding": "shortest distance across 3.43 Å (Te–O, the film's atom first); contacts within 1.17 times their covalent radii and 0.7 Å of both atoms' shortest: none", "structure": {"cell_A": [[0.0, 7.695, 0.0], [-17.03, 0.0, 0.0], [0.0, 0.0, 64.0]], "symbols": "Bi O O Al O O Al Al O O O Al Bi O O O O Bi Al O O Al Al O O O Al Bi O O O O Bi Al O O Al Al O O O Al Bi O O O O Bi Al O O Al Al O O O Al Bi O O O O Bi Al O O Al Al O O O Al O O Bi Bi O O Al O O Al Al O O O Al Bi O O O O Bi Al O O Al Al O O O Al Bi O O O O Bi Al O O Al Al O O O Al Bi O O O O Bi Al O O Al Al O O O Al Bi O O O O Bi Al O O Al Al O O O Al O O Bi Bi O O Al O O Al Al O O O Al Bi O O O O Bi Al O O Al Al O O O Al Bi O O O O Bi Al O O Al Al O O O Al Bi O O O O Bi Al O O Al Al O O O Al Bi O O O O Bi Al O O Al Al O O O Al O O Bi Te Sb Te Sn Te Sb Te Te Sb Te Sn Te Sb Te Te Sb Te Sn Te Sb Te Te Sb Te Sn Te Sb Te Te Sb Te Sn Te Sb Te Te Sb Te Sn Te Sb Te Te Sb Te Sn Te Sb Te Te Sb Te Sn Te Sb Te Te Sb Te Sn Te Sb Te Te Sb Te Sn Te Sb Te Te Sb Te Sn Te Sb Te Te Sb Te Sn Te Sb Te Te Sb Te Sn Te Sb Te Te Sb Te Sn Te Sb Te Te Sb Te Sn Te Sb Te Te Sb Te Sn Te Sb Te", "substrate_atoms": 225, "positions_from_the_learned_potential_A": [[-11.46, 1.95, 7.28], [-9.68, 2.85, 7.52], [-6.92, 3.17, 8.45], [-8.54, 2.62, 8.81], [-8.47, 0.83, 9.1], [-11.28, 0.73, 9.03], [-7.09, 7.64, 9.97], [-9.86, 7.62, 9.96], [-9.0, 3.44, 10.28], [-11.33, 6.53, 10.42], [-8.49, 6.43, 10.34], [-8.59, 4.88, 11.18], [-11.23, 2.69, 11.16], [-9.91, 0.92, 11.52], [-7.08, 0.93, 11.51], [-7.12, 4.78, 12.21], [-9.97, 4.86, 12.3], [-11.41, 6.42, 12.56], [-8.49, 1.15, 12.59], [-8.52, 2.78, 13.22], [-11.35, 2.75, 13.35], [-9.88, 3.85, 13.91], [-7.15, 3.85, 13.91], [-8.51, 0.0, 13.91], [-11.35, 4.95, 14.46], [-8.51, 4.91, 14.61], [-8.51, 6.55, 15.22], [-11.35, 1.28, 15.24], [-9.93, 2.87, 15.58], [-7.1, 2.87, 15.58], [-7.1, 6.72, 16.29], [-9.93, 6.72, 16.29], [-11.35, 5.13, 16.62], [-8.51, 2.7, 16.64], [-8.51, 1.06, 17.25], [-11.35, 1.1, 17.4], [-7.15, 0.0, 17.96], [-9.88, 0.0, 17.96], [-8.51, 3.85, 17.96], [-11.35, 6.59, 18.51], [-8.51, 6.64, 18.66], [-8.51, 4.99, 19.27], [-11.35, 2.56, 19.29], [-9.93, 0.97, 19.63], [-7.1, 0.97, 19.63], [-7.1, 4.82, 20.34], [-9.93, 4.82, 20.34], [-11.35, 6.41, 20.67], [-8.51, 1.14, 20.69], [-8.51, 2.79, 21.3], [-11.35, 2.75, 21.45], [-9.88, 3.85, 22.01], [-7.15, 3.85, 22.01], [-8.51, 0.0, 22.01], [-11.37, 4.94, 22.6], [-8.51, 4.91, 22.69], [-8.55, 6.54, 23.32], [-11.3, 1.28, 23.36], [-9.91, 2.9, 23.7], [-7.07, 2.83, 23.62], [-7.13, 6.77, 24.4], [-9.94, 6.77, 24.4], [-11.48, 5.01, 24.78], [-8.45, 2.81, 24.74], [-8.54, 1.26, 25.58], [-11.39, 1.17, 25.5], [-7.17, 0.07, 25.96], [-9.95, 0.05, 25.94], [-8.06, 4.25, 25.64], [-11.43, 6.93, 26.84], [-8.57, 6.87, 26.83], [-8.52, 5.08, 27.12], [-7.35, 4.8, 28.38], [-10.13, 4.53, 27.5], [-11.26, 5.78, 28.65], [-5.78, 1.95, 7.28], [-4.01, 2.85, 7.52], [-1.24, 3.17, 8.45], [-2.86, 2.62, 8.81], [-2.79, 0.83, 9.1], [-5.61, 0.73, 9.03], [-1.41, 7.64, 9.97], [-4.19, 7.62, 9.96], [-3.33, 3.44, 10.28], [-5.65, 6.53, 10.42], [-2.81, 6.43, 10.34], [-2.91, 4.88, 11.18], [-5.55, 2.69, 11.16], [-4.23, 0.92, 11.52], [-1.41, 0.93, 11.51], [-1.45, 4.78, 12.21], [-4.29, 4.86, 12.3], [-5.74, 6.42, 12.56], [-2.81, 1.15, 12.59], [-2.85, 2.78, 13.22], [-5.68, 2.75, 13.35], [-4.2, 3.85, 13.91], [-1.48, 3.85, 13.91], [-2.84, 0.0, 13.91], [-5.68, 4.95, 14.46], [-2.84, 4.91, 14.61], [-2.84, 6.55, 15.22], [-5.68, 1.28, 15.24], [-4.26, 2.87, 15.58], [-1.42, 2.87, 15.58], [-1.42, 6.72, 16.29], [-4.26, 6.72, 16.29], [-5.68, 5.13, 16.62], [-2.84, 2.7, 16.64], [-2.84, 1.06, 17.25], [-5.68, 1.1, 17.4], [-1.48, 0.0, 17.96], [-4.2, 0.0, 17.96], [-2.84, 3.85, 17.96], [-5.68, 6.59, 18.51], [-2.84, 6.64, 18.66], [-2.84, 4.99, 19.27], [-5.68, 2.56, 19.29], [-4.26, 0.97, 19.63], [-1.42, 0.97, 19.63], [-1.42, 4.82, 20.34], [-4.26, 4.82, 20.34], [-5.68, 6.41, 20.67], [-2.84, 1.14, 20.69], [-2.84, 2.79, 21.3], [-5.68, 2.75, 21.45], [-4.2, 3.85, 22.01], [-1.48, 3.85, 22.01], [-2.84, 0.0, 22.01], [-5.7, 4.94, 22.6], [-2.84, 4.91, 22.69], [-2.87, 6.54, 23.33], [-5.62, 1.28, 23.36], [-4.23, 2.9, 23.71], [-1.39, 2.83, 23.62], [-1.45, 6.77, 24.4], [-4.27, 6.76, 24.41], [-5.82, 5.01, 24.77], [-2.77, 2.81, 24.74], [-2.87, 1.25, 25.58], [-5.71, 1.15, 25.5], [-1.49, 0.06, 25.96], [-4.27, 0.04, 25.95], [-2.35, 4.24, 25.64], [-5.75, 6.92, 26.86], [-2.89, 6.85, 26.83], [-2.82, 5.06, 27.12], [-1.65, 4.81, 28.39], [-4.43, 4.49, 27.49], [-5.58, 5.73, 28.63], [-0.1, 1.95, 7.28], [-15.36, 2.85, 7.52], [-12.59, 3.17, 8.45], [-14.21, 2.62, 8.81], [-14.14, 0.83, 9.1], [-16.96, 0.73, 9.03], [-12.77, 7.64, 9.97], [-15.54, 7.62, 9.96], [-14.68, 3.44, 10.28], [-17.0, 6.53, 10.42], [-14.17, 6.43, 10.34], [-14.26, 4.88, 11.18], [-16.9, 2.69, 11.16], [-15.58, 0.92, 11.52], [-12.76, 0.93, 11.51], [-12.8, 4.78, 12.21], [-15.64, 4.86, 12.3], [-0.06, 6.42, 12.56], [-14.16, 1.15, 12.59], [-14.2, 2.78, 13.22], [0.0, 2.75, 13.35], [-15.55, 3.85, 13.91], [-12.83, 3.85, 13.91], [-14.19, 0.0, 13.91], [0.0, 4.95, 14.46], [-14.19, 4.91, 14.61], [-14.19, 6.55, 15.22], [0.0, 1.28, 15.24], [-15.61, 2.87, 15.58], [-12.77, 2.87, 15.58], [-12.77, 6.72, 16.29], [-15.61, 6.72, 16.29], [0.0, 5.13, 16.62], [-14.19, 2.7, 16.64], [-14.19, 1.06, 17.25], [0.0, 1.1, 17.4], [-12.83, 0.0, 17.96], [-15.55, 0.0, 17.96], [-14.19, 3.85, 17.96], [0.0, 6.59, 18.51], [-14.19, 6.64, 18.66], [-14.19, 4.99, 19.27], [0.0, 2.56, 19.29], [-15.61, 0.97, 19.63], [-12.77, 0.97, 19.63], [-12.77, 4.82, 20.34], [-15.61, 4.82, 20.34], [0.0, 6.41, 20.67], [-14.19, 1.14, 20.69], [-14.19, 2.79, 21.3], [0.0, 2.75, 21.45], [-15.55, 3.85, 22.01], [-12.83, 3.85, 22.01], [-14.19, 0.0, 22.01], [-0.02, 4.94, 22.6], [-14.19, 4.91, 22.7], [-14.22, 6.54, 23.32], [-16.97, 1.28, 23.36], [-15.59, 2.91, 23.71], [-12.75, 2.83, 23.61], [-12.81, 6.77, 24.4], [-15.62, 6.76, 24.41], [-0.13, 5.01, 24.77], [-14.12, 2.82, 24.74], [-14.22, 1.26, 25.58], [-0.03, 1.16, 25.5], [-12.85, 0.07, 25.95], [-15.62, 0.05, 25.95], [-13.68, 4.25, 25.64], [-0.07, 6.93, 26.86], [-14.24, 6.87, 26.83], [-14.16, 5.08, 27.11], [-13.03, 4.84, 28.41], [-15.78, 4.5, 27.43], [-16.9, 5.72, 28.62], [-13.29, 5.52, 56.72], [-11.16, 4.21, 55.07], [-11.17, 6.72, 53.09], [-13.3, 5.38, 51.23], [-11.17, 4.09, 49.36], [-11.17, 6.63, 47.38], [-13.3, 5.33, 45.73], [-11.17, 4.15, 42.67], [-11.17, 6.7, 41.02], [-13.3, 5.39, 39.05], [-11.17, 4.1, 37.17], [-11.17, 6.6, 35.31], [-13.3, 5.26, 33.32], [-13.31, 0.09, 31.65], [-0.52, 5.52, 56.72], [-15.42, 4.21, 55.07], [-15.43, 6.72, 53.09], [-0.52, 5.38, 51.23], [-15.42, 4.09, 49.36], [-15.42, 6.63, 47.38], [-0.52, 5.33, 45.73], [-15.42, 4.15, 42.67], [-15.42, 6.7, 41.02], [-0.52, 5.39, 39.05], [-15.42, 4.1, 37.17], [-15.43, 6.6, 35.29], [-0.53, 5.26, 33.32], [-0.56, 0.17, 31.72], [-15.42, 1.67, 56.72], [-13.29, 0.37, 55.07], [-13.3, 2.87, 53.09], [-15.42, 1.53, 51.23], [-13.3, 0.24, 49.36], [-13.3, 2.78, 47.38], [-15.42, 1.48, 45.73], [-13.3, 0.3, 42.67], [-13.3, 2.85, 41.02], [-15.42, 1.54, 39.05], [-13.3, 0.25, 37.17], [-13.29, 2.75, 35.3], [-15.42, 1.42, 33.34], [-15.41, 3.94, 31.67], [-4.78, 5.52, 56.72], [-2.65, 4.21, 55.07], [-2.65, 6.72, 53.09], [-4.78, 5.38, 51.23], [-2.65, 4.09, 49.36], [-2.65, 6.63, 47.38], [-4.78, 5.33, 45.73], [-2.65, 4.15, 42.67], [-2.65, 6.7, 41.02], [-4.78, 5.39, 39.05], [-2.65, 4.1, 37.17], [-2.65, 6.61, 35.31], [-4.77, 5.25, 33.33], [-4.76, 0.17, 31.73], [-2.65, 1.67, 56.72], [-0.52, 0.37, 55.07], [-0.53, 2.87, 53.09], [-2.65, 1.53, 51.23], [-0.52, 0.24, 49.36], [-0.52, 2.78, 47.38], [-2.65, 1.48, 45.73], [-0.52, 0.3, 42.67], [-0.52, 2.85, 41.02], [-2.65, 1.54, 39.05], [-0.52, 0.25, 37.17], [-0.51, 2.77, 35.31], [-2.66, 1.49, 33.36], [-2.67, 3.96, 31.65], [-9.04, 5.52, 56.72], [-6.91, 4.21, 55.07], [-6.91, 6.72, 53.09], [-9.04, 5.38, 51.23], [-6.91, 4.09, 49.36], [-6.91, 6.63, 47.38], [-9.04, 5.33, 45.73], [-6.91, 4.15, 42.67], [-6.91, 6.7, 41.02], [-9.04, 5.39, 39.05], [-6.91, 4.1, 37.17], [-6.91, 6.6, 35.32], [-9.03, 5.24, 33.32], [-9.01, 0.09, 31.66], [-6.91, 1.67, 56.72], [-4.78, 0.37, 55.07], [-4.78, 2.87, 53.09], [-6.91, 1.53, 51.23], [-4.78, 0.24, 49.36], [-4.78, 2.78, 47.38], [-6.91, 1.48, 45.73], [-4.78, 0.3, 42.67], [-4.78, 2.85, 41.02], [-6.91, 1.54, 39.05], [-4.78, 0.25, 37.17], [-4.8, 2.77, 35.32], [-6.91, 1.42, 33.36], [-6.91, 3.92, 31.7], [-11.16, 1.67, 56.72], [-9.03, 0.37, 55.07], [-9.04, 2.87, 53.09], [-11.17, 1.53, 51.23], [-9.04, 0.24, 49.36], [-9.04, 2.78, 47.38], [-11.17, 1.48, 45.73], [-9.04, 0.3, 42.67], [-9.04, 2.85, 41.02], [-11.17, 1.54, 39.05], [-9.04, 0.25, 37.17], [-9.05, 2.75, 35.31], [-11.16, 1.35, 33.32], [-11.16, 3.9, 31.72]], "relaxed_positions_A": [[-11.46, 1.95, 7.28], [-9.68, 2.85, 7.52], [-6.92, 3.17, 8.45], [-8.54, 2.62, 8.81], [-8.47, 0.83, 9.1], [-11.28, 0.73, 9.03], [-7.09, 7.64, 9.97], [-9.86, 7.62, 9.96], [-9.0, 3.44, 10.28], [-11.33, 6.53, 10.42], [-8.49, 6.43, 10.34], [-8.59, 4.88, 11.18], [-11.23, 2.69, 11.16], [-9.91, 0.92, 11.52], [-7.08, 0.93, 11.51], [-7.12, 4.78, 12.21], [-9.97, 4.86, 12.3], [-11.41, 6.42, 12.56], [-8.49, 1.15, 12.59], [-8.52, 2.78, 13.22], [-11.35, 2.75, 13.35], [-9.88, 3.85, 13.91], [-7.15, 3.85, 13.91], [-8.51, 0.0, 13.91], [-11.35, 4.95, 14.46], [-8.51, 4.91, 14.61], [-8.51, 6.55, 15.22], [-11.35, 1.28, 15.24], [-9.93, 2.87, 15.58], [-7.1, 2.87, 15.58], [-7.1, 6.72, 16.29], [-9.93, 6.72, 16.29], [-11.35, 5.13, 16.62], [-8.51, 2.7, 16.64], [-8.51, 1.06, 17.25], [-11.35, 1.1, 17.4], [-7.15, 0.0, 17.96], [-9.88, 0.0, 17.96], [-8.51, 3.85, 17.96], [-11.35, 6.59, 18.51], [-8.51, 6.64, 18.66], [-8.51, 4.99, 19.27], [-11.35, 2.56, 19.29], [-9.93, 0.97, 19.63], [-7.1, 0.97, 19.63], [-7.1, 4.82, 20.34], [-9.93, 4.82, 20.34], [-11.35, 6.41, 20.67], [-8.51, 1.14, 20.69], [-8.51, 2.79, 21.3], [-11.35, 2.75, 21.45], [-9.88, 3.85, 22.01], [-7.15, 3.85, 22.01], [-8.51, 0.0, 22.01], [-11.37, 4.94, 22.61], [-8.51, 4.91, 22.7], [-8.55, 6.54, 23.32], [-11.3, 1.28, 23.36], [-9.91, 2.9, 23.71], [-7.07, 2.83, 23.63], [-7.13, 6.77, 24.4], [-9.95, 6.77, 24.41], [-11.48, 5.02, 24.77], [-8.46, 2.82, 24.74], [-8.54, 1.26, 25.59], [-11.38, 1.17, 25.51], [-7.17, 0.07, 25.96], [-9.95, 0.06, 25.95], [-8.08, 4.26, 25.65], [-11.43, 6.92, 26.84], [-8.57, 6.87, 26.84], [-8.52, 5.07, 27.13], [-7.34, 4.8, 28.38], [-10.13, 4.53, 27.56], [-11.27, 5.81, 28.66], [-5.78, 1.95, 7.28], [-4.01, 2.85, 7.52], [-1.24, 3.17, 8.45], [-2.86, 2.62, 8.81], [-2.79, 0.83, 9.1], [-5.61, 0.73, 9.03], [-1.41, 7.64, 9.97], [-4.19, 7.62, 9.96], [-3.33, 3.44, 10.28], [-5.65, 6.53, 10.42], [-2.81, 6.43, 10.34], [-2.91, 4.88, 11.18], [-5.55, 2.69, 11.16], [-4.23, 0.92, 11.52], [-1.41, 0.93, 11.51], [-1.45, 4.78, 12.21], [-4.29, 4.86, 12.3], [-5.74, 6.42, 12.56], [-2.81, 1.15, 12.59], [-2.85, 2.78, 13.22], [-5.68, 2.75, 13.35], [-4.2, 3.85, 13.91], [-1.48, 3.85, 13.91], [-2.84, 0.0, 13.91], [-5.68, 4.95, 14.46], [-2.84, 4.91, 14.61], [-2.84, 6.55, 15.22], [-5.68, 1.28, 15.24], [-4.26, 2.87, 15.58], [-1.42, 2.87, 15.58], [-1.42, 6.72, 16.29], [-4.26, 6.72, 16.29], [-5.68, 5.13, 16.62], [-2.84, 2.7, 16.64], [-2.84, 1.06, 17.25], [-5.68, 1.1, 17.4], [-1.48, 0.0, 17.96], [-4.2, 0.0, 17.96], [-2.84, 3.85, 17.96], [-5.68, 6.59, 18.51], [-2.84, 6.64, 18.66], [-2.84, 4.99, 19.27], [-5.68, 2.56, 19.29], [-4.26, 0.97, 19.63], [-1.42, 0.97, 19.63], [-1.42, 4.82, 20.34], [-4.26, 4.82, 20.34], [-5.68, 6.41, 20.67], [-2.84, 1.14, 20.69], [-2.84, 2.79, 21.3], [-5.68, 2.75, 21.45], [-4.2, 3.85, 22.01], [-1.48, 3.85, 22.01], [-2.84, 0.0, 22.01], [-5.7, 4.94, 22.61], [-2.84, 4.91, 22.7], [-2.87, 6.54, 23.32], [-5.62, 1.29, 23.37], [-4.23, 2.91, 23.72], [-1.4, 2.83, 23.62], [-1.45, 6.77, 24.41], [-4.27, 6.75, 24.41], [-5.81, 5.02, 24.77], [-2.77, 2.81, 24.74], [-2.87, 1.25, 25.59], [-5.7, 1.16, 25.52], [-1.49, 0.07, 25.96], [-4.27, 0.04, 25.95], [-2.36, 4.24, 25.66], [-5.75, 6.91, 26.85], [-2.89, 6.85, 26.84], [-2.81, 5.07, 27.13], [-1.65, 4.81, 28.41], [-4.42, 4.49, 27.52], [-5.58, 5.74, 28.64], [-0.1, 1.95, 7.28], [-15.36, 2.85, 7.52], [-12.59, 3.17, 8.45], [-14.21, 2.62, 8.81], [-14.14, 0.83, 9.1], [-16.96, 0.73, 9.03], [-12.77, 7.64, 9.97], [-15.54, 7.62, 9.96], [-14.68, 3.44, 10.28], [-17.0, 6.53, 10.42], [-14.17, 6.43, 10.34], [-14.26, 4.88, 11.18], [-16.9, 2.69, 11.16], [-15.58, 0.92, 11.52], [-12.76, 0.93, 11.51], [-12.8, 4.78, 12.21], [-15.64, 4.86, 12.3], [-0.06, 6.42, 12.56], [-14.16, 1.15, 12.59], [-14.2, 2.78, 13.22], [0.0, 2.75, 13.35], [-15.55, 3.85, 13.91], [-12.83, 3.85, 13.91], [-14.19, 0.0, 13.91], [0.0, 4.95, 14.46], [-14.19, 4.91, 14.61], [-14.19, 6.55, 15.22], [0.0, 1.28, 15.24], [-15.61, 2.87, 15.58], [-12.77, 2.87, 15.58], [-12.77, 6.72, 16.29], [-15.61, 6.72, 16.29], [0.0, 5.13, 16.62], [-14.19, 2.7, 16.64], [-14.19, 1.06, 17.25], [0.0, 1.1, 17.4], [-12.83, 0.0, 17.96], [-15.55, 0.0, 17.96], [-14.19, 3.85, 17.96], [0.0, 6.59, 18.51], [-14.19, 6.64, 18.66], [-14.19, 4.99, 19.27], [0.0, 2.56, 19.29], [-15.61, 0.97, 19.63], [-12.77, 0.97, 19.63], [-12.77, 4.82, 20.34], [-15.61, 4.82, 20.34], [0.0, 6.41, 20.67], [-14.19, 1.14, 20.69], [-14.19, 2.79, 21.3], [0.0, 2.75, 21.45], [-15.55, 3.85, 22.01], [-12.83, 3.85, 22.01], [-14.19, 0.0, 22.01], [-0.02, 4.94, 22.61], [-14.19, 4.91, 22.7], [-14.22, 6.54, 23.32], [-16.97, 1.28, 23.36], [-15.59, 2.91, 23.72], [-12.75, 2.83, 23.62], [-12.8, 6.77, 24.4], [-15.62, 6.76, 24.41], [-0.13, 5.01, 24.77], [-14.12, 2.82, 24.74], [-14.22, 1.26, 25.58], [-0.03, 1.16, 25.51], [-12.85, 0.08, 25.95], [-15.62, 0.05, 25.95], [-13.69, 4.25, 25.65], [-0.07, 6.92, 26.85], [-14.24, 6.86, 26.83], [-14.16, 5.07, 27.13], [-13.03, 4.85, 28.43], [-15.78, 4.5, 27.47], [-16.9, 5.74, 28.63], [-13.29, 5.51, 56.73], [-11.16, 4.2, 55.07], [-11.17, 6.71, 53.1], [-13.3, 5.37, 51.23], [-11.17, 4.07, 49.36], [-11.17, 6.62, 47.39], [-13.3, 5.32, 45.74], [-11.17, 4.13, 42.67], [-11.17, 6.68, 41.03], [-13.3, 5.38, 39.05], [-11.17, 4.09, 37.18], [-11.17, 6.58, 35.29], [-13.3, 5.26, 33.3], [-13.31, 0.11, 31.65], [-0.52, 5.51, 56.73], [-15.42, 4.2, 55.07], [-15.43, 6.71, 53.1], [-0.52, 5.37, 51.23], [-15.43, 4.07, 49.36], [-15.42, 6.62, 47.39], [-0.52, 5.32, 45.74], [-15.42, 4.13, 42.67], [-15.42, 6.68, 41.03], [-0.52, 5.38, 39.05], [-15.43, 4.09, 37.18], [-15.43, 6.6, 35.28], [-0.53, 5.27, 33.29], [-0.56, 0.18, 31.7], [-15.42, 1.66, 56.73], [-13.29, 0.35, 55.07], [-13.3, 2.86, 53.1], [-15.43, 1.52, 51.23], [-13.3, 0.22, 49.36], [-13.3, 2.77, 47.39], [-15.42, 1.47, 45.74], [-13.3, 0.28, 42.67], [-13.3, 2.83, 41.03], [-15.43, 1.53, 39.05], [-13.3, 0.24, 37.18], [-13.29, 2.74, 35.29], [-15.42, 1.42, 33.33], [-15.42, 3.96, 31.65], [-4.78, 5.51, 56.73], [-2.65, 4.2, 55.07], [-2.66, 6.71, 53.1], [-4.78, 5.37, 51.23], [-2.65, 4.07, 49.36], [-2.65, 6.62, 47.39], [-4.78, 5.32, 45.74], [-2.65, 4.13, 42.67], [-2.65, 6.68, 41.03], [-4.78, 5.38, 39.05], [-2.65, 4.09, 37.18], [-2.65, 6.6, 35.3], [-4.77, 5.25, 33.32], [-4.76, 0.17, 31.72], [-2.65, 1.66, 56.73], [-0.52, 0.35, 55.07], [-0.53, 2.86, 53.1], [-2.65, 1.52, 51.23], [-0.52, 0.22, 49.36], [-0.52, 2.77, 47.39], [-2.65, 1.47, 45.74], [-0.52, 0.28, 42.67], [-0.52, 2.83, 41.03], [-2.65, 1.53, 39.05], [-0.52, 0.24, 37.18], [-0.51, 2.77, 35.3], [-2.66, 1.48, 33.35], [-2.67, 3.98, 31.63], [-9.04, 5.51, 56.73], [-6.91, 4.2, 55.07], [-6.91, 6.71, 53.1], [-9.04, 5.37, 51.23], [-6.91, 4.07, 49.36], [-6.91, 6.62, 47.39], [-9.04, 5.32, 45.74], [-6.91, 4.13, 42.67], [-6.91, 6.68, 41.03], [-9.04, 5.38, 39.05], [-6.91, 4.09, 37.18], [-6.91, 6.59, 35.31], [-9.03, 5.25, 33.31], [-9.01, 0.1, 31.66], [-6.91, 1.66, 56.73], [-4.78, 0.35, 55.07], [-4.78, 2.86, 53.1], [-6.91, 1.52, 51.23], [-4.78, 0.22, 49.36], [-4.78, 2.77, 47.39], [-6.91, 1.47, 45.74], [-4.78, 0.28, 42.67], [-4.78, 2.83, 41.03], [-6.91, 1.53, 39.05], [-4.78, 0.24, 37.18], [-4.79, 2.76, 35.31], [-6.91, 1.42, 33.35], [-6.91, 3.93, 31.68], [-11.16, 1.66, 56.73], [-9.03, 0.35, 55.07], [-9.04, 2.86, 53.1], [-11.17, 1.52, 51.23], [-9.04, 0.22, 49.36], [-9.04, 2.77, 47.39], [-11.17, 1.47, 45.74], [-9.04, 0.28, 42.67], [-9.04, 2.83, 41.03], [-11.17, 1.53, 39.05], [-9.04, 0.24, 37.18], [-9.05, 2.74, 35.3], [-11.16, 1.36, 33.32], [-11.16, 3.91, 31.7]], "largest_force_eV_per_A": 0.068}, "run_times": ["structure search with the learned potential PET-MAD and D3 (337 atoms): 1,560 s on 16 vCPUs (AMD EPYC).", "r²SCAN+rVV10 potentials and edges of a bulk crystal in our DFT code, 2 runs (7 to 30 atoms): 6 to 7 s each on 16 vCPUs (AMD EPYC).", "HSE06 band edges of a bulk crystal in our DFT code (30 atoms): 16 s on 60 vCPUs (AMD EPYC).", "HSE06 band edges of a bulk crystal in our DFT code (7 atoms): 11 s on 16 vCPUs (AMD EPYC).", "r²SCAN+rVV10 relaxation of a slab in our DFT code, 3 runs (112 to 337 atoms): 89 to 1,773 s each on 16 vCPUs (AMD EPYC).", "r²SCAN+rVV10 single point of a slab in our DFT code (337 atoms): 676 s on 60 vCPUs (Intel Xeon).", "r²SCAN+rVV10 single point of a slab in our DFT code, 2 runs (112 to 225 atoms): 201 to 212 s each on 16 vCPUs (AMD EPYC)."]}